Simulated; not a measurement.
{"formula": "Ti2Rh9Sn", "space_group": "P4/mmm", "property": "Bader charges", "method": {"name": "r²SCAN, with Bader's analysis of the density", "program": "our DFT code", "known_error": "In our tests on over 100 crystals, our DFT code's and VASP's mean charges of an element differed by 0.01 e in the median, and by about 0.3 e at most, in perchlorates, where our DFT code's match a calculation with all the electrons."}, "notes": ["Sites are numbered by element in the order of the structure's list, and are given only where an element's atoms differ by 0.05 e or more.", "A Bader charge is not an oxidation state: in a salt it's usually smaller, and in an alloy it also counts how the atoms share the space.", "Our own script averages the atoms' charges, and gives any maximum of the density on a bond between two like atoms of a non-metal or metalloid to those atoms.", "Electrons between the atoms, as in an electride, count as an atom's unless the density has a maximum there.", "The values leave out spin–orbit coupling."], "structure": {"cell": {"a": 3.855, "c": 11.58}, "sites": [["Ti", "2g", 0, 0, 0.3329], ["Rh", "1c", 0.5, 0.5, 0], ["Rh", "2e", 0, 0.5, 0.5], ["Rh", "2h", 0.5, 0.5, 0.3375], ["Rh", "4i", 0, 0.5, 0.1755], ["Sn", "1a", 0, 0, 0]], "relaxed_in": "r²SCAN", "starting_structure": "a guess, made by putting other elements into another crystal's structure, and relaxing or resizing it with learned potentials"}, "values": {"mean_charges_e": {"Ti": 1.57, "Rh": -0.45, "Sn": 0.87}, "charges_of_unlike_sites_e": {"Rh1": -0.39, "Rh2": -0.51, "Rh3": -0.46, "Rh4": -0.42}, "mean_basin_volumes_Å3": {"Ti": 8.8, "Rh": 15.6, "Sn": 14.2}}, "ground_state": {"method": "r²SCAN", "program": "our DFT code", "energy_above_hull_meV_per_atom": 0, "magnetic_order": "none"}, "run_times": {"this_property": ["Our DFT code, r²SCAN single point with Bader charges (12 atoms, 486 k-points): 33 s on 4 vCPUs (AMD EPYC)."]}}